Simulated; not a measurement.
{"series": "N replaced by O, on bare cubic TaN(100)", "what_changes": "the coverage", "about": "These values are gathered from the members' own records, and the series may have further members that aren't given here. A pair of members is compared in the methods that have both. The methods disagree on it if two put it in opposite orders, each by more than any stated margin, and it's otherwise too close to tell if one is within that margin. Signs are counted likewise. A percentage is null where the mean size is within the margin. Agreement between methods doesn't show that they're right.", "quantities": [{"quantity": "the mean energy of N(surface) + H₂O(g) + 1/2 H₂(g) → O(surface) + NH₃(g), in eV", "methods_and_checks": ["r²SCAN+rVV10, on the lowest structures that a search on learned potentials and DFT's relaxations found. A mean or a change counts from the starting surface. RPBE and rev-vdW-DF2 are single points on the r²SCAN+rVV10 structures and lattice, and of those only rev-vdW-DF2 has dispersion. The cell keeps the untreated lattice, so a modified layer can be strained. Energies have no zero-point, thermal or spin–orbit terms, and none is a barrier. These values haven't been checked against measurements. "], "members": [{"member": "1.3 per nm², or 1/8 for each (1×1) cell of the unreconstructed face", "note": "Back bonds broken in the cell, besides those of the atoms that were exchanged: 1. Added atoms that lie beneath a neighbour: 0. Its own record lists a doubt.", "r²SCAN+rVV10": -1.33, "RPBE": -1.51, "rev-vdW-DF2": -0.86}, {"member": "2.6 per nm², or 1/4 for each (1×1) cell of the unreconstructed face", "note": "Back bonds broken in the cell, besides those of the atoms that were exchanged: 2. Added atoms that lie beneath a neighbour: 0. Its own record lists a doubt.", "r²SCAN+rVV10": -1.39, "RPBE": -1.57, "rev-vdW-DF2": -0.98}, {"member": "5.2 per nm², or 1/2 for each (1×1) cell of the unreconstructed face", "note": "Back bonds broken in the cell, besides those of the atoms that were exchanged: 4. Added atoms that lie beneath a neighbour: 0. Its own record lists a doubt.", "r²SCAN+rVV10": -1.4, "RPBE": -1.76, "rev-vdW-DF2": -1.14}, {"member": "7.8 per nm², or 3/4 for each (1×1) cell of the unreconstructed face", "note": "Back bonds broken in the cell, besides those of the atoms that were exchanged: 16. Added atoms that lie beneath a neighbour: 0. Atoms other than H, N, O, S and halogens that lie over 1.2 Å from the starting places that they best match: 4 Ta (up to 1.9 Å). New bonds among the surface's own atoms: 6 Ta–N. These changes count from a shifted, turned or mirrored copy of the starting surface, which is nearer to this structure. Its own record lists a doubt.", "RPBE": -1.31, "rev-vdW-DF2": -0.84}, {"member": "10.4 per nm², or 1 for each (1×1) cell of the unreconstructed face", "note": "Back bonds broken in the cell, besides those of the atoms that were exchanged: 8. Added atoms that lie beneath a neighbour: 0. Atoms other than H, N, O, S and halogens that lie over 1.2 Å from the starting places that they best match: 4 Ta (up to 1.8 Å). New bonds among the surface's own atoms: 4 Ta–N and 2 Ta–Ta. Its own record lists a doubt.", "r²SCAN+rVV10": -1.24, "RPBE": -1.3, "rev-vdW-DF2": -0.96}]}, {"quantity": "the change of the work function, in eV", "methods_and_checks": ["r²SCAN+rVV10, on the lowest structures that a search on learned potentials and DFT's relaxations found. A mean or a change counts from the starting surface. RPBE and rev-vdW-DF2 are single points on the r²SCAN+rVV10 structures and lattice, and of those only rev-vdW-DF2 has dispersion. The cell keeps the untreated lattice, so a modified layer can be strained. Energies have no zero-point, thermal or spin–orbit terms, and none is a barrier. These values haven't been checked against measurements. A rebuilt layer's shift of levels depends on the structure that its search ended in, which all the methods share. In 76 such layers a second search moved it by a mean 22% (0.24 eV) in r²SCAN+rVV10, and by up to 2 eV, with a change of sign. It moved 78 plain overlayers' shifts by a mean 4%, and seven of those by 0.05 to 0.5 eV."], "members": [{"member": "1.3 per nm², or 1/8 for each (1×1) cell of the unreconstructed face", "note": "Its own record lists a doubt.", "r²SCAN+rVV10": 0.82, "RPBE": 0.81, "rev-vdW-DF2": 0.76}, {"member": "2.6 per nm², or 1/4 for each (1×1) cell of the unreconstructed face", "note": "Its own record lists a doubt.", "r²SCAN+rVV10": 1.47, "RPBE": 1.47, "rev-vdW-DF2": 1.37}, {"member": "5.2 per nm², or 1/2 for each (1×1) cell of the unreconstructed face", "note": "Its own record lists a doubt.", "r²SCAN+rVV10": 3.2, "RPBE": 3.15, "rev-vdW-DF2": 2.95}, {"member": "7.8 per nm², or 3/4 for each (1×1) cell of the unreconstructed face", "note": "Its own record lists a doubt.", "RPBE": 2.09, "rev-vdW-DF2": 1.95}, {"member": "10.4 per nm², or 1 for each (1×1) cell of the unreconstructed face", "note": "Its own record lists a doubt.", "RPBE": 1.96, "rev-vdW-DF2": 1.83}]}, {"quantity": "the energy to take off TaO(g), in eV", "methods_and_checks": ["r²SCAN+rVV10. Each value is one local removal from the lowest structure that a search found, with ligands from within 5 Å. What stays behind was only relaxed, so a value is an upper bound, and can jump by several eV between members with the atom that was within reach and how well its hole heals. All the methods share those structures, so their agreement doesn't make such a jump a trend in etching. None has been checked against a measurement. RPBE and rev-vdW-DF2 are single points on the r²SCAN+rVV10 structures and lattice, and of those only rev-vdW-DF2 has dispersion. The cell keeps the untreated lattice, so a modified layer can be strained. Energies have no zero-point, thermal or spin–orbit terms, and none is a barrier."], "members": [{"member": "1.3 per nm², or 1/8 for each (1×1) cell of the unreconstructed face", "note": "Bonds cut: 5 Ta–N and 1 Ta–O. It had none of its 1 ligand, and took 1 from other atoms. Its own record lists a doubt.", "r²SCAN+rVV10": 7.31, "RPBE": 5.75, "rev-vdW-DF2": 6.98}, {"member": "2.6 per nm², or 1/4 for each (1×1) cell of the unreconstructed face", "note": "Bonds cut: 5 Ta–N and 1 Ta–O. It had none of its 1 ligand, and took 1 from other atoms. Its own record lists a doubt.", "r²SCAN+rVV10": 6.85, "RPBE": 5.41, "rev-vdW-DF2": 6.66}, {"member": "5.2 per nm², or 1/2 for each (1×1) cell of the unreconstructed face", "note": "Bonds cut: 5 Ta–N. It had 1 of its 1 ligand already. Its own record lists a doubt.", "r²SCAN+rVV10": 7.35, "RPBE": 5.84, "rev-vdW-DF2": 7.13}], "agreement": {"margin": 0.03, "all methods": {"on_each_member's_sign": {"agree": 3, "disagree": 0}, "on_each_pair's_order": {"agree": 3, "disagree": 0}}, "RPBE against r²SCAN+rVV10": {"on_each_member's_sign": {"agree": 3, "disagree": 0}, "on_each_pair's_order": {"agree": 3, "disagree": 0}, "mean_difference": -1.5, "mean_absolute_difference_as_percent_of_the_mean_size": 21.0, "mean_absolute_difference_in_changes_between_members_as_percent_of_their_mean_size": 24.0}, "rev-vdW-DF2 against r²SCAN+rVV10": {"on_each_member's_sign": {"agree": 3, "disagree": 0}, "on_each_pair's_order": {"agree": 3, "disagree": 0}, "mean_difference": -0.247, "mean_absolute_difference_as_percent_of_the_mean_size": 3.4, "mean_absolute_difference_in_changes_between_members_as_percent_of_their_mean_size": 28.0}}}, {"quantity": "the energy to take off NO(g), in eV", "methods_and_checks": ["r²SCAN+rVV10. Each value is one local removal from the lowest structure that a search found, with ligands from within 5 Å. What stays behind was only relaxed, so a value is an upper bound, and can jump by several eV between members with the atom that was within reach and how well its hole heals. All the methods share those structures, so their agreement doesn't make such a jump a trend in etching. None has been checked against a measurement. RPBE and rev-vdW-DF2 are single points on the r²SCAN+rVV10 structures and lattice, and of those only rev-vdW-DF2 has dispersion. The cell keeps the untreated lattice, so a modified layer can be strained. Energies have no zero-point, thermal or spin–orbit terms, and none is a barrier."], "members": [{"member": "1.3 per nm², or 1/8 for each (1×1) cell of the unreconstructed face", "note": "Bonds cut: 5 Ta–N and 1 Ta–O. It had none of its 1 ligand, and took 1 from other atoms. Its own record lists a doubt.", "r²SCAN+rVV10": 7.83, "RPBE": 6.48, "rev-vdW-DF2": 7.43}, {"member": "2.6 per nm², or 1/4 for each (1×1) cell of the unreconstructed face", "note": "Bonds cut: 5 Ta–N and 1 Ta–O. It had none of its 1 ligand, and took 1 from other atoms. Its own record lists a doubt.", "r²SCAN+rVV10": 7.93, "RPBE": 6.63, "rev-vdW-DF2": 7.52}, {"member": "5.2 per nm², or 1/2 for each (1×1) cell of the unreconstructed face", "note": "Bonds cut: 5 Ta–N and 1 Ta–O. It had none of its 1 ligand, and took 1 from other atoms. Its own record lists a doubt.", "r²SCAN+rVV10": 8.41, "RPBE": 7.11, "rev-vdW-DF2": 7.94}, {"member": "7.8 per nm², or 3/4 for each (1×1) cell of the unreconstructed face", "note": "Bonds cut: 3 Ta–N and 2 Ta–O. It had none of its 1 ligand, and took 1 from other atoms. Its own record lists a doubt.", "RPBE": 7.4, "rev-vdW-DF2": 8.23}, {"member": "10.4 per nm², or 1 for each (1×1) cell of the unreconstructed face", "note": "Bonds cut: 5 Ta–N and 2 Ta–O. It had none of its 1 ligand, and took 1 from other atoms. Its own record lists a doubt.", "r²SCAN+rVV10": 9.65, "RPBE": 8.0, "rev-vdW-DF2": 9.13}]}, {"quantity": "the energy to take off TaO₂(g), in eV", "methods_and_checks": ["r²SCAN+rVV10. Each value is one local removal from the lowest structure that a search found, with ligands from within 5 Å. What stays behind was only relaxed, so a value is an upper bound, and can jump by several eV between members with the atom that was within reach and how well its hole heals. All the methods share those structures, so their agreement doesn't make such a jump a trend in etching. None has been checked against a measurement. RPBE and rev-vdW-DF2 are single points on the r²SCAN+rVV10 structures and lattice, and of those only rev-vdW-DF2 has dispersion. The cell keeps the untreated lattice, so a modified layer can be strained. Energies have no zero-point, thermal or spin–orbit terms, and none is a barrier."], "members": [{"member": "2.6 per nm², or 1/4 for each (1×1) cell of the unreconstructed face", "note": "Bonds cut: 5 Ta–N and 2 Ta–O. It had none of its 2 ligands, and took 2 from other atoms. Its own record lists a doubt.", "r²SCAN+rVV10": 6.82, "RPBE": 5.13, "rev-vdW-DF2": 6.31}, {"member": "5.2 per nm², or 1/2 for each (1×1) cell of the unreconstructed face", "note": "Bonds cut: 5 Ta–N and 1 Ta–O. It had 1 of its 2 ligands, and took 1 from other atoms. Its own record lists a doubt.", "r²SCAN+rVV10": 7.16, "RPBE": 5.39, "rev-vdW-DF2": 6.63}, {"member": "7.8 per nm², or 3/4 for each (1×1) cell of the unreconstructed face", "note": "Bonds cut: 3 Ta–N and 3 Ta–O. It had 2 of its 2 ligands already. Its own record lists a doubt.", "RPBE": 7.39, "rev-vdW-DF2": 9.01}, {"member": "10.4 per nm², or 1 for each (1×1) cell of the unreconstructed face", "note": "Bonds cut: 3 Ta–N and 3 Ta–O. It had 2 of its 2 ligands already. Its own record lists a doubt.", "r²SCAN+rVV10": 9.96, "RPBE": 7.4, "rev-vdW-DF2": 9.07}]}, {"quantity": "the energy to take off Ta(g), in eV", "methods_and_checks": ["r²SCAN+rVV10. Each value is one local removal from the lowest structure that a search found, with ligands from within 5 Å. What stays behind was only relaxed, so a value is an upper bound, and can jump by several eV between members with the atom that was within reach and how well its hole heals. All the methods share those structures, so their agreement doesn't make such a jump a trend in etching. None has been checked against a measurement. RPBE and rev-vdW-DF2 are single points on the r²SCAN+rVV10 structures and lattice, and of those only rev-vdW-DF2 has dispersion. The cell keeps the untreated lattice, so a modified layer can be strained. Energies have no zero-point, thermal or spin–orbit terms, and none is a barrier."], "members": [{"member": "7.8 per nm², or 3/4 for each (1×1) cell of the unreconstructed face", "note": "Bonds cut: 4 Ta–N and 1 Ta–O. Its own record lists a doubt.", "RPBE": 10.69, "rev-vdW-DF2": 12.0}, {"member": "10.4 per nm², or 1 for each (1×1) cell of the unreconstructed face", "note": "Bonds cut: 3 Ta–N and 2 Ta–O. Its own record lists a doubt.", "r²SCAN+rVV10": 11.51, "RPBE": 9.92, "rev-vdW-DF2": 11.23}]}]}